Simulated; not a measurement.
{"formula": "Ba4GdPt3O12", "space_group": "C2/m", "property": "band gap", "method": {"name": "HSE06, without phonons or spin–orbit coupling", "program": "dft", "known_error": "In our tests HSE06 and r²SCAN disagreed on which magnets are half-metals, as on Co₂MnSi and Co₂FeSi, and we have no test of one spin's gap against measurement."}, "notes": ["HSE06 exaggerates a metal's splitting of the spins, and can make a half-metal of one that really has no such gap, or no moments.", "The calculation keeps the crystal's symmetry, so it could miss a gap that needs orbitals or charges to order, or atoms to pair.", "Spin–orbit coupling, which is left out, can open a gap in a partly filled 4d or 5d shell.", "The remaining notes are on the crystal's structure and ground state.", "Without a U, r²SCAN can turn an insulating oxide or halide with moments into a metal.", "r²SCAN can choose the wrong magnetic order in a metal."], "caution": "The crystal's structure or ground state is in some doubt; see the notes after the results.", "structure": {"cell": {"a": 10.203, "b": 5.863, "c": 11.129, "beta": 113.54}, "sites": [["Ba", "4i", 0.1313, 0, 0.3737], ["Ba", "4i", 0.2739, 0, 0.8618], ["Gd", "2a", 0, 0, 0], ["Pt", "2d", 0, 0.5, 0.5], ["Pt", "4i", 0.4334, 0, 0.235], ["O", "4i", 0.2396, 0, 0.095], ["O", "4i", 0.376, 0, 0.6038], ["O", "8j", 0.0066, 0.2593, 0.8561], ["O", "8j", 0.1119, 0.2778, 0.6451]], "relaxed_in": "r²SCAN", "starting_structure": "a guess, made by putting other elements into another crystal's structure, and relaxing or resizing it with learned potentials"}, "values": {"band_gap_eV": 0.0, "gap_of_one_spin_eV": 3.88}, "ground_state": {"method": "r²SCAN", "program": "dft", "energy_above_hull_meV_per_atom": 7, "band_gap_eV": 0.0, "band_gap_with_spin_orbit_eV": 0.0, "magnetic_order": "ferromagnetic"}, "notes_on_the_results": {"notes": ["It is a half-metal in HSE06: the minority spin has a gap of 3.88 eV, with the Fermi level about 0.3 eV above the gap's lower edge.", "In r²SCAN it isn't a half-metal.", "The remaining notes are on the crystal's structure and ground state.", "The ground state's Fermi level lies about 0.2 eV below a gap of about 2.3 eV, with 1 hole between them for every 20 atoms. A functional without exact exchange, or a high symmetry, can spread out a carrier that the real crystal traps."]}, "run_times": {"this_property": ["HSE06 single point with band energies (20 atoms, 64 k-points, bands at 12 k-points, spin-polarised): 97 s on 16 vCPUs (AMD EPYC).", "HSE06 single point with band energies (20 atoms, 64 k-points, bands at 12 k-points, spin-polarised): 1.8 min on 32 vCPUs (Intel Xeon).", "PBEsol+U single point, 2 runs (20 atoms, 15 k-points, spin-polarised): 8 to 10 s each on 4 vCPUs (AMD EPYC).", "PBEsol+U search for the lowest filling of the orbitals (20 atoms, 15 k-points, spin-polarised, light settings): 19 s on 4 vCPUs (Intel Xeon).", "Together these used 84 vCPU-minutes."]}}